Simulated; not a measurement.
{"formula": "BaPd2Sb", "space_group": "Pmmn", "property": "orbital make-up of the electronic states", "method": {"name": "r²SCAN+rVV10, with Löwdin's projections of the states", "program": "our DFT code", "known_error": "In our tests on 61 crystals, our DFT code and VASP agreed within 0.05 eV on a centre and 1 point on a share nine times in ten, but another choice of orbitals often changes a share by 10 to 60% of itself, and typically moves a centre by 0.1 eV, or by 0.3 for an early metal's d and 0.7 for a metal's p."}, "notes": ["Our DFT code projects the states on free atoms' orbitals, made orthogonal by Löwdin's method, and our own script averages over energy, so counts and shares are approximate.", "A shell's centre is the mean energy of the middle 80% of its filled states, over all its element's atoms, and its marks are the means around their 10% and 90% points. Its count includes its share of the bonds, so a formally empty shell has one too.", "Energies are from the Fermi level, and states are counted down to −12 eV, or −17 for Ba 5p, Sb 5s and Sb 5p. A shell may have gaps between its marks, so its centre is a mean and needn't be a level. Weight in a distant band can pull a mark far out, and the centre too.", "Densities of states are of both spins, and are converged to about 5%, except beside narrow peaks and in dips. Those at the Fermi level are averaged over about 0.1 eV, so beside a steep edge they take in its tail.", "The rest of the states lies in shells that aren't named, such as most elements' outer s, or in no orbital, as between the atoms. Most metals' empty p shells aren't projected on, so their neighbours' counts and shares take in part of that weight.", "The empty d shell of Ba is projected on for the shares, and not for the counts.", "The d shell of Ba is wide enough to take in part of the neighbours' states, so its weight at the Fermi level can be too high.", "These states are calculated without spin–orbit coupling, which would split Ba 5p and Sb 5p."], "structure": {"origin_choice": 2, "cell": {"a": 4.726, "b": 7.204, "c": 5.933}, "sites": [["Ba", "2a", 0.25, 0.25, 0.1337], ["Pd", "4e", 0.25, 0.057, 0.6092], ["Sb", "2b", 0.25, 0.75, 0.3501]], "relaxed_in": "r²SCAN+rVV10", "starting_structure": "a guess, made by putting other elements into another crystal's structure, and relaxing or resizing it with learned potentials"}, "values": {"filled_shells": {"Ba 5p": {"electrons_per_atom": 6.0, "centre_eV": -13.93, "lower_mark_eV": -14.1, "upper_mark_eV": -13.6}, "Pd 4d": {"electrons_per_atom": 9.5, "centre_eV": -3.02, "lower_mark_eV": -4.7, "upper_mark_eV": -1.7}, "Sb 5s": {"electrons_per_atom": 1.6, "centre_eV": -9.94, "lower_mark_eV": -10.5, "upper_mark_eV": -5.2}, "Sb 5p": {"electrons_per_atom": 3.9, "centre_eV": -3.26, "lower_mark_eV": -5.4, "upper_mark_eV": -0.6}}, "states_at_the_fermi_level_per_eV_per_atom": 0.43, "mean_states_per_eV_per_atom_in_ranges_from_the_fermi_level": {"−1.5 to 0 eV": 0.44, "−0.3 to 0 eV": 0.41, "0 to 0.3 eV": 0.44, "0 to 1.5 eV": 0.45}, "shares_at_the_fermi_level_percent": {"Pd 4d": 32, "Sb 5p": 28, "Ba 5d": 25, "Sb 5s": 1, "the rest": 12}, "states_at_the_fermi_level_per_eV_per_atom_of_its_element": {"Ba 5d": 0.44, "Pd 4d": 0.28, "Sb 5s": 0.025, "Sb 5p": 0.5}}, "ground_state": {"method": "r²SCAN+rVV10", "program": "our DFT code", "energy_above_hull_meV_per_atom": 11, "magnetic_order": "none"}, "notes_on_the_results": {"notes": ["Within 1.5 eV of the Fermi level the density of states, per eV and atom and averaged over about 0.1 eV, is highest (0.88) at the lower end of that range. Within 1.5 eV of the Fermi level it is lowest (0.24) at −0.75 eV."]}, "run_times": {"this_property": ["Our DFT code, r²SCAN+rVV10 single point with density of states, 2 runs (8 atoms, 240 k-points, 1,386-point k-mesh for the density of states): 23 to 26 s each on 16 vCPUs (AMD EPYC).", "Of these, the runs added for the analysis of the shells (methods run: r²SCAN+rVV10) used 6.1 vCPU-minutes.", "Of these, the runs added for the analysis of the Fermi level (methods run: r²SCAN+rVV10) used 6.9 vCPU-minutes.", "A calculation may also rest on runs that weren't added for it."]}}